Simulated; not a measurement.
{"series": "A free film of cubic (fluorite, Fm-3m) CeO2 with (111) faces, 5 layers of cations thick, at its crystal's own lattice, with n × (HF taken up) on each face of the cell", "what_changes": "the number n", "about": "These values are gathered from the members' own records, and the series may have further members that aren't given here. A pair of members is compared in the methods that have both. The methods disagree on it if two put it in opposite orders, each by more than any stated margin, and it's otherwise too close to tell if one is within that margin. Signs are counted likewise. A percentage is null where the mean size is within the margin. Agreement between methods doesn't show that they're right.", "quantities": [{"quantity": "the mean surface energy of its two faces, against free HF at 0 K, in J/m²", "methods_and_checks": ["Single points, in VASP unless another code is named, on r²SCAN+rVV10 structures that the learned potential PET-MAD searched, at 0 K with static nuclei. One-shot HSE06 is HSE06's energy and levels on r²SCAN+rVV10's orbitals, without self-consistency. It hasn't been checked against measurements. A search with twice the effort, from another seed, found a lower form, by over 0.02 J/m², in 3 of 34 films with an ending or moved ions that keep their phase. The largest gain was 0.09 J/m², or 8% of their mean surface energy. The records give the forms so found, but a film with no such start may have missed as much."], "members": [{"member": "n = 3", "r²SCAN+rVV10": -0.22, "r²SCAN": -0.345, "PBEsol": -0.29, "LDA": -0.386, "one-shot HSE06": -0.326}, {"member": "n = 5", "note": "Some of its molecules are on no cation, and its levels depend on how those are turned, so they aren't compared.", "r²SCAN+rVV10": -0.974, "r²SCAN": -1.039, "PBEsol": -1.008, "LDA": -1.326, "one-shot HSE06": -0.934}], "agreement": {"margin": 0.02, "all methods": {"on_each_member's_sign": {"agree": 2, "disagree": 0}, "on_each_pair's_order": {"agree": 1, "disagree": 0}}, "r²SCAN against r²SCAN+rVV10": {"on_each_member's_sign": {"agree": 2, "disagree": 0}, "on_each_pair's_order": {"agree": 1, "disagree": 0}, "mean_difference": -0.095, "mean_absolute_difference_as_percent_of_the_mean_size": 15.9, "mean_absolute_difference_in_changes_between_members_as_percent_of_their_mean_size": 8.0}, "PBEsol against r²SCAN+rVV10": {"on_each_member's_sign": {"agree": 2, "disagree": 0}, "on_each_pair's_order": {"agree": 1, "disagree": 0}, "mean_difference": -0.052, "mean_absolute_difference_as_percent_of_the_mean_size": 8.7, "mean_absolute_difference_in_changes_between_members_as_percent_of_their_mean_size": 4.8}, "LDA against r²SCAN+rVV10": {"on_each_member's_sign": {"agree": 2, "disagree": 0}, "on_each_pair's_order": {"agree": 1, "disagree": 0}, "mean_difference": -0.259, "mean_absolute_difference_as_percent_of_the_mean_size": 43.4, "mean_absolute_difference_in_changes_between_members_as_percent_of_their_mean_size": 24.7}, "one-shot HSE06 against r²SCAN+rVV10": {"on_each_member's_sign": {"agree": 2, "disagree": 0}, "on_each_pair's_order": {"agree": 1, "disagree": 0}, "mean_difference": -0.033, "mean_absolute_difference_as_percent_of_the_mean_size": 12.2, "mean_absolute_difference_in_changes_between_members_as_percent_of_their_mean_size": 19.4}}}, {"quantity": "the film's energy over the compound's usual crystal, against free HF at 0 K, in meV per cation", "methods_and_checks": ["Single points, in VASP unless another code is named, on r²SCAN+rVV10 structures that the learned potential PET-MAD searched, at 0 K with static nuclei. One-shot HSE06 is HSE06's energy and levels on r²SCAN+rVV10's orbitals, without self-consistency. It hasn't been checked against measurements. A search with twice the effort, from another seed, found a lower form, by over 0.02 J/m², in 3 of 34 films with an ending or moved ions that keep their phase. The largest gain was 0.09 J/m², or 8% of their mean surface energy. The records give the forms so found, but a film with no such start may have missed as much."], "members": [{"member": "n = 3", "r²SCAN+rVV10": -70.0, "r²SCAN": -109.7, "PBEsol": -92.2, "LDA": -122.8, "one-shot HSE06": -103.9}, {"member": "n = 5", "note": "Some of its molecules are on no cation, and its levels depend on how those are turned, so they aren't compared.", "r²SCAN+rVV10": -310.0, "r²SCAN": -330.8, "PBEsol": -320.8, "LDA": -422.1, "one-shot HSE06": -297.4}], "agreement": {"margin": 3.0, "all methods": {"on_each_member's_sign": {"agree": 2, "disagree": 0}, "on_each_pair's_order": {"agree": 1, "disagree": 0}}, "r²SCAN against r²SCAN+rVV10": {"on_each_member's_sign": {"agree": 2, "disagree": 0}, "on_each_pair's_order": {"agree": 1, "disagree": 0}, "mean_difference": -30.3, "mean_absolute_difference_as_percent_of_the_mean_size": 15.9, "mean_absolute_difference_in_changes_between_members_as_percent_of_their_mean_size": 7.9}, "PBEsol against r²SCAN+rVV10": {"on_each_member's_sign": {"agree": 2, "disagree": 0}, "on_each_pair's_order": {"agree": 1, "disagree": 0}, "mean_difference": -16.5, "mean_absolute_difference_as_percent_of_the_mean_size": 8.7, "mean_absolute_difference_in_changes_between_members_as_percent_of_their_mean_size": 4.7}, "LDA against r²SCAN+rVV10": {"on_each_member's_sign": {"agree": 2, "disagree": 0}, "on_each_pair's_order": {"agree": 1, "disagree": 0}, "mean_difference": -82.5, "mean_absolute_difference_as_percent_of_the_mean_size": 43.4, "mean_absolute_difference_in_changes_between_members_as_percent_of_their_mean_size": 24.7}, "one-shot HSE06 against r²SCAN+rVV10": {"on_each_member's_sign": {"agree": 2, "disagree": 0}, "on_each_pair's_order": {"agree": 1, "disagree": 0}, "mean_difference": -10.6, "mean_absolute_difference_as_percent_of_the_mean_size": 12.2, "mean_absolute_difference_in_changes_between_members_as_percent_of_their_mean_size": 19.4}}}, {"quantity": "the energy of the change from the bare film, against free HF at 0 K, in eV for each (HF taken up)", "methods_and_checks": ["Single points, in VASP unless another code is named, on r²SCAN+rVV10 structures that the learned potential PET-MAD searched, at 0 K with static nuclei. One-shot HSE06 is HSE06's energy and levels on r²SCAN+rVV10's orbitals, without self-consistency. It hasn't been checked against measurements. A search with twice the effort, from another seed, found a lower form, by over 0.02 J/m², in 3 of 34 films with an ending or moved ions that keep their phase. The largest gain was 0.09 J/m², or 8% of their mean surface energy. The records give the forms so found, but a film with no such start may have missed as much."], "members": [{"member": "n = 3", "r²SCAN+rVV10": -1.353, "r²SCAN": -1.26, "PBEsol": -1.185, "LDA": -1.491, "one-shot HSE06": -1.198}, {"member": "n = 5", "note": "Some of its molecules are on no cation, and its levels depend on how those are turned, so they aren't compared.", "r²SCAN+rVV10": -1.292, "r²SCAN": -1.198, "PBEsol": -1.168, "LDA": -1.493, "one-shot HSE06": -1.106}], "agreement": {"margin": 0.03, "all methods": {"on_each_member's_sign": {"agree": 2, "disagree": 0}, "on_each_pair's_order": {"agree": 0, "disagree": 0, "too_close_to_tell": 1}}, "r²SCAN against r²SCAN+rVV10": {"on_each_member's_sign": {"agree": 2, "disagree": 0}, "on_each_pair's_order": {"agree": 1, "disagree": 0}, "mean_difference": 0.0935, "mean_absolute_difference_as_percent_of_the_mean_size": 7.1, "mean_absolute_difference_in_changes_between_members_as_percent_of_their_mean_size": 1.6}, "PBEsol against r²SCAN+rVV10": {"on_each_member's_sign": {"agree": 2, "disagree": 0}, "on_each_pair's_order": {"agree": 0, "disagree": 0, "too_close_to_tell": 1}, "mean_difference": 0.146, "mean_absolute_difference_as_percent_of_the_mean_size": 11.0, "mean_absolute_difference_in_changes_between_members_as_percent_of_their_mean_size": 72.1}, "LDA against r²SCAN+rVV10": {"on_each_member's_sign": {"agree": 2, "disagree": 0}, "on_each_pair's_order": {"agree": 0, "disagree": 0, "too_close_to_tell": 1}, "mean_difference": -0.17, "mean_absolute_difference_as_percent_of_the_mean_size": 12.8, "mean_absolute_difference_in_changes_between_members_as_percent_of_their_mean_size": 103.3}, "one-shot HSE06 against r²SCAN+rVV10": {"on_each_member's_sign": {"agree": 2, "disagree": 0}, "on_each_pair's_order": {"agree": 1, "disagree": 0}, "mean_difference": 0.17, "mean_absolute_difference_as_percent_of_the_mean_size": 12.9, "mean_absolute_difference_in_changes_between_members_as_percent_of_their_mean_size": 50.8}}}, {"quantity": "the mean surface stress, in N/m", "methods_and_checks": ["Single points, in VASP unless another code is named, on r²SCAN+rVV10 structures that the learned potential PET-MAD searched, at 0 K with static nuclei. One-shot HSE06 is HSE06's energy and levels on r²SCAN+rVV10's orbitals, without self-consistency. It hasn't been checked against measurements. A search with twice the effort, from another seed, found a lower form, by over 0.02 J/m², in 3 of 34 films with an ending or moved ions that keep their phase. The largest gain was 0.09 J/m², or 8% of their mean surface energy. The records give the forms so found, but a film with no such start may have missed as much."], "members": [{"member": "n = 3", "r²SCAN+rVV10": -0.43}, {"member": "n = 5", "note": "Some of its molecules are on no cation, and its levels depend on how those are turned, so they aren't compared.", "r²SCAN+rVV10": -1.31}]}]}